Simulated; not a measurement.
{"formula": "CeP2S6", "space_group": "P4_2/m", "property": "orbital make-up of the electronic states", "method": {"name": "r²SCAN+rVV10, with Löwdin's projections of the states", "program": "our DFT code", "known_error": "In our tests on 61 crystals, our DFT code and VASP agreed within 0.05 eV on a centre and 1 point on a share nine times in ten, but another choice of orbitals often changes a share by 10 to 60% of itself, and typically moves a centre by 0.1 eV, or by 0.3 for an early metal's d and 0.7 for a metal's p."}, "notes": ["Our DFT code projects the states on free atoms' orbitals, made orthogonal by Löwdin's method, and our own script averages over energy, so counts and shares are approximate.", "A shell's centre is the mean energy of the middle 80% of its filled states, over all its element's atoms, and its marks are the means around their 10% and 90% points. Its count includes its share of the bonds, so a formally empty shell has one too.", "Energies are from the valence-band top, and states are counted down to −12 eV, or −17 for Ce 5d, P 3p and S 3p. A shell may have gaps between its marks, so its centre is a mean and needn't be a level. Weight in a distant band can pull a mark far out, and the centre too.", "The shares of the highest filled and the lowest empty state are means over any states that are degenerate with them. Those within 0.3 eV can differ, since a flatter band nearby can outweigh that state.", "The rest of the states lies in shells that aren't named, such as most elements' outer s, or in no orbital, as between the atoms. Most metals' empty p shells aren't projected on, so their neighbours' counts and shares take in part of that weight.", "The d shell of Ce is wide enough to take in part of the neighbours' states, so its weight in the filled states can be too high.", "These states are calculated without spin–orbit coupling, which would split Ce 4f.", "The remaining notes are on the crystal's structure and ground state.", "r²SCAN leaves the 4f electron of trivalent Ce at the Fermi level, which can make an insulator a metal. A partly filled 4f shell has several states in r²SCAN, and a calculation can end in one that is up to 0.1 eV per atom above the lowest."], "caution": "The crystal's structure or ground state is in some doubt; see the notes after the results.", "values": {"filled_shells": {"Ce 5d": {"electrons_per_atom": 2.1, "centre_eV": null, "lower_mark_eV": null, "upper_mark_eV": -0.8}, "Ce 4f": {"electrons_per_atom": 1.0, "centre_eV": -0.78, "lower_mark_eV": -2.1, "upper_mark_eV": -0.1}, "P 3p": {"electrons_per_atom": 2.9, "centre_eV": null, "lower_mark_eV": null, "upper_mark_eV": -2.8}, "S 3p": {"electrons_per_atom": 4.4, "centre_eV": -2.04, "lower_mark_eV": -5.4, "upper_mark_eV": -0.4}}, "shares_within_0.3_eV_of_the_valence_band_top_percent": {"S 3p": 81, "Ce 4f": 11, "P 3p": 2, "Ce 5d": 2, "the rest": 3}, "shares_within_0.3_eV_of_the_conduction_band_bottom_percent": {"Ce 4f": 93, "S 3p": 5, "Ce 5d": 1, "the rest": 1}, "shares_of_the_highest_filled_state_percent": {"S 3p": 75, "Ce 4f": 16, "P 3p": 4, "Ce 5d": 1, "the rest": 4}, "shares_of_the_lowest_empty_state_percent": {"Ce 4f": 94, "S 3p": 3, "Ce 5d": 1, "the rest": 2}}, "structure": {"cell": {"a": 6.809, "c": 9.843}, "sites": [["Ce", "2e", 0, 0, 0.25], ["P", "4j", 0.0617, 0.347, 0], ["S", "4j", 0.1821, 0.8268, 0], ["S", "8k", 0.2215, 0.3209, 0.1707]], "relaxed_in": "r²SCAN+rVV10", "starting_structure": "a guess, made by putting other elements into another crystal's structure, and relaxing or resizing it with learned potentials"}, "ground_state": {"method": "r²SCAN+rVV10", "program": "our DFT code", "energy_above_hull_meV_per_atom": 21, "magnetic_order": "none"}, "notes_on_the_results": {"notes": ["Part of Ce 5d lies far down, among the s bands, which pull its lower mark down to −12.1 eV, and can pull its centre too, which comes out at −3.40 eV, so neither is given as a value.", "Part of P 3p lies far down, among the s bands, which pull its lower mark down to −12.6 eV, and can pull its centre too, which comes out at −6.88 eV, so neither is given as a value.", "The remaining notes are on the crystal's structure and ground state.", "At its size, the gap in r²SCAN+rVV10 is typically 20 to 40% too narrow, by our tests, and can be under half the real one.", "Its Ce comes out tetravalent, with no moment, which is doubtful in a compound without N, O, F or Cl: in our tests Ce was trivalent in all 30 such compounds that had a gap and a measured structure, though most of their formulas ask for that. So the real crystal, if it exists, may have moments on Ce, and then a narrower gap or none, whatever the method's usual error."]}, "run_times": {"this_property": ["Our DFT code, r²SCAN+rVV10 single point with density of states (18 atoms, 48 k-points, 384-point k-mesh for the density of states): 47 s on 16 vCPUs (Intel Xeon)."]}}